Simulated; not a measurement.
{"material": "amorphous Sb₁₇Ge₈Si₈Se₆₇", "family": "chalcogenide glasses", "design": {"Ge": 8, "As": 0, "Sb": 17, "Si": 8, "Ga": 0, "chalcogens": {"Se": 100}}, "nominal_atomic_percent": {"Sb": 17, "Ge": 8, "Si": 8, "Se": 67.0}, "method": "One small cell of this glass. Two learned potentials were used, both NEPs fitted to r²SCAN-D3. The second is the first, fitted further with 1,739 structures of Sb with S, Se or Te. The second quenched this cell from the melt, at the density of its own larger glasses. The first's quench, which is also among the runs, only gave the glass's own record its density. r²SCAN-D3 in the DFT code relaxed the atoms without spin, with the volume held, and HSE06 was run on the result. A gap lies between a cell's highest filled and lowest empty levels at Γ. The gap without tail states leaves about four orbitals per hundred atoms out of each band. The formation energy is from the elements' crystals, with no correction. The quench is many orders of magnitude faster than any real melt's, and the glass has no hydrogen or pores, so a deposited film may be denser or lighter. This composition may crystallise or unmix when it is really melted. The potentials' structures are approximate, which can leave the gaps a little too narrow, and the second's haven't been compared with measurements.", "check_against_measurements": "None of these values has been checked against measurements.", "atoms_in_the_cell": {"Ge": 7, "Sb": 14, "Se": 55, "Si": 7}, "shows_crystalline_order": false, "formation_energy_ev_per_atom": -0.242, "r2scan_gap_ev": null, "r2scan_gap_without_tail_states_ev": 1.865, "hse06_gap_ev": null, "hse06_gap_without_tail_states_ev": 2.365, "relaxation": {"converged": true, "largest_force_left_ev_per_angstrom": 0.042}, "structure_from_the_learned_potential": {"cubic_cell_side_angstrom": 13.798, "positions_angstrom": {"Ge": [[3.793, 3.004, 13.163], [3.02, 1.475, 5.989], [11.073, 8.206, 6.204], [10.454, 6.529, 9.388], [1.61, 5.553, 0.544], [7.131, 11.702, 10.898], [2.26, 5.677, 11.377]], "Sb": [[9.912, 4.461, 12.11], [11.719, 3.117, 3.006], [8.549, 6.17, 1.303], [5.583, 7.646, 10.925], [8.859, 9.169, 12.478], [11.389, 10.405, 3.095], [12.917, 1.48, 6.376], [1.218, 6.692, 4.301], [0.024, 10.846, 5.816], [5.031, 10.413, 2.867], [13.035, 8.166, 11.645], [4.808, 7.374, 5.115], [8.178, 3.053, 7.276], [8.572, 1.478, 3.774]], "Se": [[12.039, 5.049, 10.231], [4.042, 0.287, 7.801], [4.221, 4.307, 11.223], [12.038, 9.609, 13.649], [10.796, 7.999, 3.854], [4.155, 11.773, 12.931], [0.709, 13.422, 9.291], [6.36, 12.674, 2.527], [13.068, 3.769, 5.124], [13.313, 8.508, 6.902], [2.705, 13.586, 1.972], [2.273, 1.285, 12.508], [2.853, 4.624, 4.54], [3.264, 7.704, 3.008], [0.516, 10.321, 10.943], [9.138, 3.938, 4.258], [4.756, 1.741, 4.359], [13.716, 6.012, 2.122], [7.78, 4.121, 0.014], [2.55, 7.352, 13.087], [9.838, 10.111, 6.897], [0.148, 10.093, 3.351], [10.719, 13.597, 0.722], [3.68, 9.272, 10.175], [11.16, 12.203, 10.989], [6.556, 2.385, 9.245], [10.127, 2.261, 8.843], [3.083, 8.704, 6.582], [1.54, 6.439, 9.226], [2.57, 3.709, 6.719], [8.533, 1.122, 12.052], [10.716, 6.409, 13.642], [0.541, 4.457, 12.497], [1.123, 0.475, 4.983], [0.014, 1.948, 1.733], [8.102, 0.707, 6.196], [5.531, 1.495, 13.778], [8.227, 12.779, 9.056], [6.551, 9.233, 4.564], [4.923, 12.606, 10.86], [5.333, 6.441, 8.584], [12.307, 1.761, 12.071], [3.786, 11.71, 4.763], [10.079, 6.223, 7.049], [3.347, 4.176, 1.375], [7.447, 9.382, 10.101], [2.447, 12.409, 8.044], [8.038, 11.565, 13.072], [0.612, 1.851, 8.611], [7.047, 8.021, 0.18], [11.149, 11.598, 5.562], [0.3, 12.638, 13.666], [11.111, 0.732, 3.873], [11.104, 8.771, 10.011], [8.436, 5.859, 10.485]], "Si": [[12.765, 0.665, 0.236], [3.412, 7.656, 8.593], [10.611, 0.221, 12.277], [4.448, 13.482, 3.46], [3.745, 0.073, 13.759], [12.798, 11.297, 12.334], [8.368, 1.139, 9.779]]}}, "structure_relaxed_by_dft": {"cubic_cell_side_angstrom": 13.798, "positions_angstrom": {"Ge": [[3.822, 2.971, 13.193], [2.724, 1.247, 5.901], [11.101, 8.392, 6.151], [10.33, 6.642, 9.267], [1.653, 5.527, 0.557], [7.363, 11.59, 10.423], [2.413, 5.695, 11.461]], "Sb": [[9.92, 4.355, 11.981], [11.514, 3.056, 3.22], [9.295, 6.024, 1.542], [6.118, 8.02, 10.697], [9.154, 8.884, 12.589], [11.807, 10.454, 3.01], [12.651, 1.348, 6.574], [1.439, 6.618, 4.366], [0.49, 10.654, 5.927], [5.32, 10.273, 3.059], [12.851, 7.901, 11.425], [5.047, 7.237, 5.351], [7.751, 3.433, 7.218], [7.959, 1.988, 3.709]], "Se": [[12.075, 5.302, 9.986], [3.723, 0.257, 7.873], [4.404, 4.389, 11.346], [11.683, 9.581, 13.476], [10.962, 8.143, 3.8], [4.373, 11.848, 12.554], [0.285, 13.494, 9.399], [6.514, 12.648, 2.794], [12.87, 3.638, 5.358], [13.306, 8.419, 6.945], [2.912, 12.692, 1.626], [2.311, 1.271, 12.526], [3.167, 4.68, 4.791], [3.58, 7.556, 3.183], [0.396, 10.293, 11.004], [8.692, 4.294, 4.452], [4.032, 1.551, 3.92], [0.07, 6.111, 2.186], [8.059, 4.279, 0.152], [2.544, 7.395, 13.137], [10.094, 10.51, 6.647], [0.552, 10.204, 3.353], [10.381, 13.602, 0.728], [3.761, 9.191, 10.399], [11.142, 12.355, 10.907], [6.36, 2.294, 9.286], [9.895, 2.47, 8.493], [3.143, 8.545, 6.704], [1.662, 6.387, 9.304], [2.537, 3.485, 6.721], [8.47, 1.176, 11.857], [11.127, 6.192, 13.414], [0.645, 4.461, 12.458], [0.751, 0.084, 5.224], [13.565, 1.697, 2.088], [7.055, 1.288, 6.029], [5.516, 1.487, 0.205], [8.504, 12.901, 8.782], [6.8, 9.083, 4.792], [5.291, 12.726, 10.563], [5.433, 6.449, 8.726], [12.205, 1.799, 12.318], [3.826, 11.555, 4.838], [9.703, 6.681, 6.964], [3.309, 4.088, 1.413], [7.408, 9.606, 9.107], [2.245, 12.394, 8.387], [7.994, 11.205, 12.684], [0.373, 1.88, 8.666], [8.149, 8.387, 1.099], [11.724, 11.681, 5.474], [0.043, 12.538, 0.015], [10.365, 0.908, 4.047], [10.995, 8.833, 9.891], [8.396, 5.814, 10.352]], "Si": [[12.525, 0.593, 0.46], [3.499, 7.662, 8.78], [10.501, 0.268, 12.295], [4.361, 13.187, 3.333], [3.84, 13.773, 13.621], [12.672, 11.341, 12.266], [8.306, 1.24, 9.573]]}}, "notes_on_the_results": {"why_null": "Values of r2scan_gap_ev and hse06_gap_ev that aren't known to be sound are left out."}, "run_times": ["the first learned potential's quench at 0.5 K/ps in LAMMPS, 4 melts to a run, 4 runs (400 atoms): 5,563 to 7,026 s each on 4 vCPUs (AMD EPYC, Intel Xeon).", "the second learned potential's quench at 0.5 K/ps in LAMMPS, 16 melts to a run: 5,112 s on 16 vCPUs (Intel Xeon).", "the second learned potential's quench of small cells in LAMMPS, 6 cells to a run: 115 s on 8 vCPUs (AMD EPYC).", "r²SCAN-D3 relaxation of the atoms in the DFT code, 6 cells to a run: 413 s on 16 vCPUs (Intel Xeon).", "HSE06 single point, 6 cells to a run: 229 s on 16 vCPUs (Intel Xeon).", "r²SCAN-D3 single point, 6 cells to a run: 150 s on 16 vCPUs (Intel Xeon)."]}